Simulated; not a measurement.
{"series": "Selective deposition: each precursor on a layer of SiMe₂(NMe₂)₂ [bis(dimethylamino)dimethylsilane] on bare cubic TaN(100), distorted", "what_changes": "the precursor", "about": "These values are gathered from the members' own records, and the series may have further members that aren't given here. A pair of members is compared in the methods that have both. The methods disagree on it if two put it in opposite orders, each by more than any stated margin, and it's otherwise too close to tell if one is within that margin. Signs are counted likewise. A percentage is null where the mean size is within the margin. Agreement between methods doesn't show that they're right.", "quantities": [{"quantity": "the whole precursor's adsorption energy on the full layer, in eV", "methods_and_checks": ["Plane-wave PAW DFT on slabs in the DFT code. Learned potentials proposed the structures, r²SCAN+rVV10 converged them, and any other method is a single point on those. Energies have no zero-point terms. Each member has the fastest of its searched reactions, by transition-state theory at 250 °C and 10 Pa, so the sort can change along the series. A product can fall back until its by-product leaves, or until a further step uses it up, which is assumed to take a second. An H atom that splits off an arriving molecule on a metal is assumed not to return. The layer is one packing in a small periodic cell, on an ideal slab, and a missing molecule repeats in every cell. A real layer has a range of gaps, and boundaries and dirt, and can spread aside to make room. A co-reactant can also change it, as by hydrolysing a silane's remaining ligands. So these numbers don't say whether a real film grows. No barrier in a layer has been checked against a measurement. Forty cases on layers were searched again, from another seed and with twice the effort. In r²SCAN+rVV10, 76 bound states moved by 0.06 eV on average (5% of the binding), and three were lower by 0.2 to 0.9 eV. 126 reactions' tops moved by 0.15 eV (13% of their mean distance from the gas's level): 12 were lower by 0.2 to 1.3 eV, and 14 higher by 0.2 to 1.0. So the fastest rate at 250 °C moved over a hundredfold on 17 of 75 faces. Both searches share their potentials and their rules for sites, and can miss the same path. These are calculated steps on ideal slabs, and no forecast of whether or where a film grows, even where the methods agree. A rule that we built on such steps called 22 of 50 published cases of selective deposition rightly (44%), where always saying “no selectivity” gets 25. Our TaN(100) has only three planes, which may be too few. "], "members": [{"member": "Hf(NMe₂)₄ [tetrakis(dimethylamido)hafnium]", "r²SCAN+rVV10": -0.87, "rev-vdW-DF2": -0.74, "optB88-vdW": -1.04}, {"member": "MoCl₅ [molybdenum pentachloride]", "r²SCAN+rVV10": -6.14, "rev-vdW-DF2": -5.3, "optB88-vdW": -5.44}, {"member": "MoO₂Cl₂ [dichlorodioxomolybdenum]", "r²SCAN+rVV10": -5.42, "rev-vdW-DF2": -4.51, "optB88-vdW": -4.81}, {"member": "Ru(EtCp)₂ [bis(ethylcyclopentadienyl)ruthenium]", "r²SCAN+rVV10": -0.82, "rev-vdW-DF2": -0.7, "optB88-vdW": -0.97}]}, {"quantity": "the energy of the fastest reaction's top on the full layer, from the reactants, in eV"}, {"quantity": "the whole precursor's adsorption energy on the layer with one molecule missing, in eV", "methods_and_checks": ["Plane-wave PAW DFT on slabs in the DFT code. Learned potentials proposed the structures, r²SCAN+rVV10 converged them, and any other method is a single point on those. Energies have no zero-point terms. Each member has the fastest of its searched reactions, by transition-state theory at 250 °C and 10 Pa, so the sort can change along the series. A product can fall back until its by-product leaves, or until a further step uses it up, which is assumed to take a second. An H atom that splits off an arriving molecule on a metal is assumed not to return. The layer is one packing in a small periodic cell, on an ideal slab, and a missing molecule repeats in every cell. A real layer has a range of gaps, and boundaries and dirt, and can spread aside to make room. A co-reactant can also change it, as by hydrolysing a silane's remaining ligands. So these numbers don't say whether a real film grows. No barrier in a layer has been checked against a measurement. Forty cases on layers were searched again, from another seed and with twice the effort. In r²SCAN+rVV10, 76 bound states moved by 0.06 eV on average (5% of the binding), and three were lower by 0.2 to 0.9 eV. 126 reactions' tops moved by 0.15 eV (13% of their mean distance from the gas's level): 12 were lower by 0.2 to 1.3 eV, and 14 higher by 0.2 to 1.0. So the fastest rate at 250 °C moved over a hundredfold on 17 of 75 faces. Both searches share their potentials and their rules for sites, and can miss the same path. These are calculated steps on ideal slabs, and no forecast of whether or where a film grows, even where the methods agree. A rule that we built on such steps called 22 of 50 published cases of selective deposition rightly (44%), where always saying “no selectivity” gets 25. Our TaN(100) has only three planes, which may be too few. "], "members": [{"member": "Hf(NMe₂)₄ [tetrakis(dimethylamido)hafnium]", "r²SCAN+rVV10": -3.77, "rev-vdW-DF2": -3.02, "optB88-vdW": -3.37}, {"member": "MoCl₅ [molybdenum pentachloride]", "r²SCAN+rVV10": -8.4, "rev-vdW-DF2": -7.55, "optB88-vdW": -7.72}, {"member": "MoO₂Cl₂ [dichlorodioxomolybdenum]", "r²SCAN+rVV10": -6.79, "rev-vdW-DF2": -5.96, "optB88-vdW": -6.18}, {"member": "Ru(EtCp)₂ [bis(ethylcyclopentadienyl)ruthenium]", "r²SCAN+rVV10": -1.35, "rev-vdW-DF2": -0.91, "optB88-vdW": -1.39}]}, {"quantity": "the energy of the fastest reaction's top on the layer with one molecule missing, from the reactants, in eV"}]}